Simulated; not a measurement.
{"material": "F-43m LiZnN(110) on Fd-3m C(110)", "family": "junctions of semiconductors and insulators", "design": {"substrate": "C", "film": "LiZnN", "fit": 1}, "method": "One abrupt interface between two stoichiometric slabs in vacuum, at 0 K, with the film strained to the substrate. Indices are on the axes of each space group's standard setting. Each crystal was relaxed beforehand in r²SCAN+rVV10 in VASP. The learned potential PET-MAD ranked its faces and endings, and with D3 chose the arrangement, and but for magnetic metals and some other magnets set the film's thinning and inner displacements and each slab's far face, which DFT holds as they are. r²SCAN+rVV10 in our DFT code (PAW, 480 eV, dipole correction) relaxed up to 6 Å on each side of the interface, and the same atoms of each slab alone, for up to three pairs of endings. The values are those of the pair with the highest work of separation less the cost of its two cuts, which is the potential's less what the bare slabs gain in DFT. A bare slab of diamond, Si, Ge or SiC is then run again, as a single point, from alternating spins on its atoms that lack a fourth neighbour. If that lowers it by over 0.02 J/m², the joined cell is run from the same start. A cell that spin lowers by over 0.005 J/m², and leaves with a force of over 0.3 eV/Å, is relaxed again with it, and each cell's lowest state counts. That is done for the first pair of endings, and for any other that trails it by less than the first's bare slabs gain plus 0.15 J/m², and their ranking then counts each joined cell's gain too. Band edges are those of the unstrained bulk crystals in HSE06, plus any spin–orbit shift, lined up by the atoms' potentials in each slab's middle, and followed to the interface along any field there. The spin–orbit shifts of LiZnN are from r²SCAN in VASP.", "check_against_measurements": {"summary": "The valence offsets were compared with published measurements on 103 pairs, whatever face was measured, and the conduction offsets on 40, many of them derived from measured gaps. They were 0.91 and 0.93 eV off (root mean square). Half of the valence offsets were within 0.38 eV, but 19 missed by over 1 eV, and the worst by 3.9 eV. Sorted afterwards, those with a face that is said to be made neutral by a partly filled plane, or with a warning of a field, did no better than predicting no change, and those with a gap of over 6 eV were about 1.2 eV off. The work and the dipole are unchecked. About a fifth of the library was added after this comparison: most of its magnets, ordered alloys and semimetals, every crystal of over 24 atoms, and those with Pr, Nd or a noble gas.", "properties": {"valence offset": {"bar": "missed, with a mean error in a change of 0.92 eV, against a bar of 0.35 and 1.76 for predicting no change", "least_change_taken_as_resolved": "0.95 eV"}, "conduction offset": {"bar": "missed, with a mean error in a change of 0.70 eV, against a bar of 0.35 and 1.42 for predicting no change", "least_change_taken_as_resolved": "0.95 eV"}}}, "known_limit": "Our DFT code often warns that a k-mesh, which is shifted off Γ, lacks the crystal's symmetry. For 107 bulk crystals with that warning, the HSE06 gaps were within 0.1 eV of VASP's. Its effect on the slabs is untested.", "warnings": ["Nothing tests how far the two crystals would react in time, or whether this interface could be grown. Other faces, endings or oxygen contents can give very different values."], "caution": "Some of these results are doubtful; see the notes after them.", "substrate": {"formula": "C", "space_group": "Fd-3m", "lattice_lengths_A": [3.559, 3.559, 3.559], "face": "(110)", "cells_in_the_ending": 1, "outer_planes_before_relaxing": "C₂, C₂ at 1.3 Å, C₂ at 2.5 Å", "hse06_gap_eV": 5.3, "r2scan_rvv10_gap_without_spin_orbit_coupling_eV": 4.34, "spin_orbit_coupling_included": false, "bare_ionisation_energy_eV": 6.66, "bare_electron_affinity_eV": 1.35}, "film": {"formula": "LiZnN", "space_group": "F-43m", "lattice_lengths_A": [4.86, 4.86, 4.86], "face": "(110)", "cells_in_the_ending": 1, "outer_planes_before_relaxing": "LiZnN, LiZnN at 1.7 Å", "on_the_relaxed_bare_face": "each element's outermost atom lies at a depth of 0.0 Å for Li, 0.3 Å for N and 0.5 Å for Zn", "note": "The lattice lengths are the unstrained crystal's, and the bare levels the strained film's.", "hse06_gap_eV": 1.9, "r2scan_rvv10_gap_without_spin_orbit_coupling_eV": 1.03, "spin_orbit_coupling_included": true, "bare_ionisation_energy_eV": 4.66, "bare_electron_affinity_eV": 2.76}, "fit": "1 cell of LiZnN(110) on 2 of C(110), with [1-10] along [001], in 17.9 Å² and 87 atoms; the film is strained by +3.6% and +3.6% in the plane and −1.7% along its normal", "values": {"valence_offset_eV": null, "conduction_offset_eV": null, "work_of_separation_J_per_m2": null, "shortest_distance_across_A": null, "interface_dipole_eV": null, "alignment": null}, "standard_errors": {}, "definitions": {"valence_offset_eV": "The film's valence edge less the substrate's.", "conduction_offset_eV": "The film's conduction edge less the substrate's.", "work_of_separation_J_per_m2": "The energy to part the interface into two relaxed slabs, with the film still strained.", "shortest_distance_across_A": "The shortest distance between an atom of the substrate and one of the film.", "interface_dipole_eV": "How far joining raises the film's levels against the substrate's, from where a common vacuum level puts them."}, "search": ["C ends, before relaxing and in one cell of its face, in C₂, C₂ at 1.3 Å, C₂ at 2.5 Å", "LiZnN ends, before relaxing and in one cell of its face, in LiZnN, LiZnN at 1.7 Å", "the far face of C, away from the interface, is capped with hydrogen, which the count of atoms includes"], "other_endings": [], "bonding": null, "structure": {"cell_A": [[0.0, 3.559, 0.0], [-5.033, 0.0, 0.0], [0.0, 0.0, 50.4]], "symbols": "C C C C C C C C C C C C C C C C C C C C C C H H C C C C C C C C C C C C C C C C C C C C C C H H Li Zn N Li Zn N Li Zn N Li Zn N Li Zn N Li Zn N Li Zn N Li Zn N Li Zn N Li Zn N Li Zn N Li Zn N Li Zn N", "substrate_atoms": 48, "positions_from_the_learned_potential_A": [[-1.26, 2.65, 8.41], [-2.52, 1.8, 8.41], [-2.52, 0.89, 9.64], [-1.26, 0.0, 9.64], [-1.26, 2.67, 10.9], [-2.52, 1.78, 10.9], [-2.52, 0.89, 12.15], [-1.26, 0.0, 12.15], [-1.26, 2.67, 13.41], [-2.52, 1.78, 13.41], [-2.52, 0.89, 14.67], [-1.26, 0.0, 14.67], [-1.26, 2.67, 15.93], [-2.52, 1.78, 15.93], [-2.52, 0.89, 17.19], [-1.26, 0.0, 17.19], [-1.26, 2.67, 18.44], [-2.52, 1.78, 18.44], [-2.51, 0.89, 19.69], [-1.26, 0.03, 19.71], [-1.3, 2.7, 20.92], [-2.52, 1.84, 20.96], [-1.26, 3.25, 7.5], [-2.52, 1.2, 7.5], [-3.77, 2.65, 8.41], [-0.0, 1.8, 8.41], [-0.0, 0.89, 9.64], [-3.78, 0.0, 9.64], [-3.78, 2.67, 10.9], [-5.03, 1.78, 10.9], [0.0, 0.89, 12.15], [-3.77, 0.0, 12.15], [-3.77, 2.67, 13.41], [0.0, 1.78, 13.41], [0.0, 0.89, 14.67], [-3.77, 0.0, 14.67], [-3.77, 2.67, 15.93], [0.0, 1.78, 15.93], [0.0, 0.89, 17.19], [-3.77, 0.0, 17.19], [-3.78, 2.67, 18.43], [-5.03, 1.79, 18.46], [-5.03, 0.86, 19.68], [-3.79, 0.02, 19.73], [-3.77, 2.6, 20.85], [-0.02, 1.99, 21.24], [-3.78, 3.25, 7.5], [-0.0, 1.2, 7.5], [-3.85, 3.53, 42.9], [-1.1, 3.54, 42.46], [-0.17, 1.76, 42.59], [-1.45, 1.76, 40.93], [-3.92, 1.75, 41.04], [-2.65, 3.53, 41.05], [-3.89, 3.53, 39.32], [-1.37, 3.53, 39.3], [-0.13, 1.75, 39.3], [-1.38, 1.75, 37.63], [-3.9, 1.75, 37.63], [-2.65, 3.53, 37.63], [-3.9, 3.53, 35.94], [-1.38, 3.53, 35.94], [-0.13, 1.75, 35.94], [-1.38, 1.75, 34.26], [-3.9, 1.75, 34.26], [-2.65, 3.53, 34.25], [-3.9, 3.53, 32.57], [-1.38, 3.53, 32.57], [-0.13, 1.75, 32.57], [-1.38, 1.75, 30.88], [-3.9, 1.75, 30.88], [-2.65, 3.53, 30.88], [-3.9, 3.53, 29.19], [-1.38, 3.53, 29.19], [-0.13, 1.75, 29.19], [-1.38, 1.75, 27.5], [-3.9, 1.75, 27.5], [-2.65, 3.53, 27.5], [-3.95, 3.48, 25.84], [-1.42, 0.04, 25.81], [-0.13, 1.74, 25.81], [-1.2, 1.99, 24.07], [-3.77, 1.63, 24.19], [-2.69, 3.43, 24.18], [-4.29, 3.32, 22.71], [-1.89, 0.44, 22.42], [-0.06, 1.41, 22.54]], "relaxed_positions_A": [[-1.26, 2.65, 8.41], [-2.52, 1.8, 8.41], [-2.52, 0.89, 9.64], [-1.26, 0.0, 9.64], [-1.26, 2.67, 10.9], [-2.52, 1.78, 10.9], [-2.52, 0.89, 12.15], [-1.26, 0.0, 12.15], [-1.26, 2.67, 13.41], [-2.52, 1.78, 13.41], [-2.52, 0.89, 14.67], [-1.26, 0.0, 14.67], [-1.26, 2.67, 15.93], [-2.52, 1.78, 15.93], [-2.52, 0.89, 17.19], [-1.26, 0.0, 17.19], [-1.26, 2.68, 18.46], [-2.52, 1.78, 18.46], [-2.53, 0.89, 19.74], [-1.26, 0.04, 19.77], [-1.38, 2.77, 21.04], [-2.6, 1.81, 21.03], [-1.26, 3.25, 7.5], [-2.52, 1.2, 7.5], [-3.77, 2.65, 8.41], [-0.0, 1.8, 8.41], [-0.0, 0.89, 9.64], [-3.78, 0.0, 9.64], [-3.78, 2.67, 10.9], [-5.03, 1.78, 10.9], [0.0, 0.89, 12.15], [-3.77, 0.0, 12.15], [-3.77, 2.67, 13.41], [0.0, 1.78, 13.41], [0.0, 0.89, 14.67], [-3.77, 0.0, 14.67], [-3.77, 2.67, 15.93], [0.0, 1.78, 15.93], [0.0, 0.89, 17.19], [-3.77, 0.0, 17.19], [-3.78, 2.66, 18.42], [-5.03, 1.79, 18.45], [-5.0, 0.85, 19.63], [-3.81, -0.02, 19.72], [-3.91, 2.5, 20.82], [-0.13, 2.23, 21.55], [-3.78, 3.25, 7.5], [-0.0, 1.2, 7.5], [-3.89, 3.71, 43.09], [-1.14, 3.72, 42.66], [-0.21, 1.94, 42.78], [-1.49, 1.94, 41.13], [-3.96, 1.93, 41.23], [-2.69, 3.71, 41.25], [-3.93, 3.71, 39.52], [-1.41, 3.71, 39.49], [-0.17, 1.93, 39.49], [-1.42, 1.93, 37.83], [-3.94, 1.93, 37.83], [-2.69, 3.71, 37.83], [-3.94, 3.71, 36.14], [-1.43, 3.71, 36.14], [-0.17, 1.93, 36.14], [-1.42, 1.93, 34.45], [-3.94, 1.93, 34.45], [-2.69, 3.71, 34.45], [-3.94, 3.71, 32.76], [-1.43, 3.71, 32.76], [-0.17, 1.93, 32.76], [-1.42, 1.93, 31.07], [-3.94, 1.93, 31.07], [-2.69, 3.71, 31.07], [-3.94, 3.71, 29.38], [-1.43, 3.71, 29.38], [-0.17, 1.93, 29.38], [-1.42, 1.93, 27.7], [-3.94, 1.93, 27.7], [-2.69, 3.71, 27.69], [-3.99, 3.66, 26.03], [-1.45, 0.21, 26.0], [-0.16, 1.92, 26.01], [-1.29, 2.12, 24.28], [-3.81, 1.83, 24.39], [-2.72, 3.63, 24.35], [-4.17, 3.57, 22.79], [-1.9, 0.57, 22.52], [-0.11, 1.64, 22.78]], "largest_force_eV_per_A": 0.078}, "spins_of_the_dangling_bonds": ["from a start with alternating spins, and in our DFT code's spheres, the 4 atoms with dangling bonds on C's joining face keep 0.26 µB, of both signs, when it's bare, and next to none in the joined cell", "spin on the dangling bonds of its joining face lowers C's bare slab by 0.30 J/m², once it's relaxed again", "starting the dangling bonds with spin lowers the joined cell by next to nothing"], "notes_on_the_results": {"warnings": ["Alone, the slab of C has states deep in its gap, as a face that isn't fully reconstructed does. Its bare levels, the dipole and the work may therefore be far from a real surface's, and so may the line-up where the crystals hardly bond.", "The dangling bonds' spins were started only in the collinear ways that the method names, on structures that were found without them. r²SCAN often favours magnetism too much, and the real face may have none."], "why_null": "Values of valence_offset_eV, conduction_offset_eV, work_of_separation_J_per_m2, shortest_distance_across_A, interface_dipole_eV, alignment and bonding that aren't known to be sound are left out."}, "run_times": ["structure search with the learned potential PET-MAD and D3 (87 atoms): 307 s on 16 vCPUs (AMD EPYC).", "r²SCAN+rVV10 potentials and edges of a bulk crystal in our DFT code, 2 runs (2 to 3 atoms): 3 to 7 s each on 16 vCPUs (AMD EPYC).", "HSE06 band edges of a bulk crystal in our DFT code, 2 runs (2 to 3 atoms): 4 to 5 s each on 16 vCPUs (AMD EPYC).", "r²SCAN+rVV10 relaxation of a slab in our DFT code, 3 runs (39 to 87 atoms): 44 to 419 s each on 16 vCPUs (AMD EPYC, Intel Xeon).", "r²SCAN+rVV10 single point of a slab in our DFT code, 3 runs (39 to 87 atoms): 10 to 35 s each on 16 vCPUs (AMD EPYC).", "r²SCAN+rVV10 single point of a slab, from further starts of its spins, in our DFT code, 3 runs (48 to 87 atoms): 26 to 152 s each on 16 vCPUs (Intel Xeon).", "r²SCAN+rVV10 relaxation of a slab, from further starts of its spins, in our DFT code (48 atoms): 900 s on 16 vCPUs (Intel Xeon).", "HSE06 band edges of C, at listed points and over the zone, in our DFT code (2 atoms): 6 s on 16 vCPUs (AMD EPYC).", "HSE06 band edges of LiZnN, at listed points and over the zone, in our DFT code (3 atoms): 7 s on 16 vCPUs (AMD EPYC)."]}